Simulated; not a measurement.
{"material": "amorphous Y₄₃Si₃₇Mg₂₀ oxide", "family": "silicate, aluminate and oxynitride glasses", "design": {"Al": 0, "Mg": 20, "Sr": 0, "La": 0, "Y": 43, "Sc": 0, "Ta": 0, "Ti": 0, "nitrogen": 0}, "nominal_atomic_percent": {"Y": 16.63, "Si": 14.31, "Mg": 7.74, "O": 61.31}, "method": "One small cell of this glass, which a learned potential quenched from the melt. r²SCAN in the DFT code relaxed the atoms without spin, in a cell whose volume the potential had set, and HSE06 was run on the result. A gap lies between a cell's highest filled and lowest empty levels at Γ, so tail and defect states count. The formation energy is from the elements' crystals and O₂ and N₂ molecules, with no correction. The quench is many orders of magnitude faster than any real melt's, and the glass has no hydrogen or pores, so a deposited film may be denser or lighter. This composition may crystallise or unmix when it is really melted.", "check_against_measurements": "None of these values has been checked against measurements.", "atoms_in_the_cell": {"Mg": 6, "O": 51, "Si": 12, "Y": 14}, "shows_crystalline_order": false, "formation_energy_ev_per_atom": -3.332, "r2scan_gap_ev": 4.447, "hse06_gap_ev": 5.521, "relaxation": {"converged": true, "steps": 7, "energy_change_ev": -0.116, "largest_force_left_ev_per_angstrom": 0.043}, "structure_from_the_learned_potential": {"cubic_cell_side_angstrom": 10.27, "positions_angstrom": {"Mg": [[3.208, 4.956, 0.648], [4.939, 7.814, 3.292], [8.419, 3.094, 2.698], [6.822, 9.915, 8.364], [1.809, 6.627, 3.22], [3.191, 4.079, 5.627]], "O": [[9.038, 4.864, 9.162], [4.704, 3.924, 1.302], [5.001, 0.714, 2.745], [9.639, 5.247, 6.12], [6.637, 6.516, 6.831], [3.778, 0.772, 5.928], [1.53, 7.846, 1.179], [10.247, 7.911, 6.679], [8.797, 7.226, 0.905], [2.223, 2.656, 4.545], [3.259, 8.608, 9.391], [6.883, 0.922, 6.701], [2.665, 1.366, 1.452], [6.664, 7.256, 9.498], [3.313, 2.13, 8.783], [10.113, 1.699, 3.459], [9.185, 2.058, 7.394], [4.9, 3.318, 5.401], [9.18, 9.751, 2.073], [6.585, 8.139, 1.851], [7.817, 8.686, 7.108], [1.024, 9.539, 8.359], [1.792, 5.085, 1.993], [2.013, 5.572, 5.024], [10.205, 6.853, 3.728], [7.964, 5.987, 4.252], [5.142, 5.822, 3.258], [5.45, 0.484, 9.534], [9.76, 3.422, 1.216], [2.517, 7.496, 7.09], [4.242, 5.937, 6.249], [7.618, 1.141, 3.218], [3.945, 6.716, 0.528], [6.916, 3.121, 8.247], [1.691, 4.061, 9.819], [3.735, 9.06, 1.785], [7.64, 3.162, 5.596], [1.953, 3.706, 7.146], [3.978, 4.587, 8.869], [1.088, 0.901, 5.962], [9.09, 9.724, 4.633], [7.129, 2.325, 0.695], [9.896, 4.155, 3.833], [8.394, 10.231, 9.618], [3.219, 7.689, 4.346], [5.269, 8.726, 7.32], [2.533, 0.152, 3.729], [6.591, 3.69, 3.186], [6.342, 8.317, 4.771], [6.839, 5.499, 1.24], [0.448, 7.101, 9.042]], "Si": [[3.454, 0.334, 2.384], [7.156, 7.025, 0.737], [9.108, 0.476, 3.387], [5.773, 4.717, 2.236], [2.434, 1.083, 5.071], [2.964, 6.742, 5.635], [9.53, 5.584, 4.52], [3.06, 8.071, 0.634], [6.471, 8.106, 6.377], [2.644, 3.609, 8.588], [7.585, 2.367, 6.982], [1.11, 7.98, 7.817]], "Y": [[8.305, 7.987, 3.431], [6.185, 4.996, 5.19], [0.126, 5.502, 0.472], [0.235, 3.127, 5.791], [3.657, 0.073, 8.09], [10.05, 8.995, 0.154], [4.674, 6.772, 8.469], [8.742, 6.432, 7.74], [1.349, 2.95, 2.376], [9.606, 10.056, 6.747], [5.311, 2.734, 9.745], [6.764, 0.262, 1.182], [5.846, 1.624, 4.661], [8.777, 2.779, 9.652]]}}, "structure_relaxed_by_dft": {"cubic_cell_side_angstrom": 10.27, "positions_angstrom": {"Mg": [[3.219, 4.926, 0.653], [4.931, 7.807, 3.311], [8.43, 3.109, 2.737], [6.815, 9.798, 8.404], [1.827, 6.601, 3.239], [3.178, 4.053, 5.616]], "O": [[9.038, 4.907, 9.189], [4.731, 3.915, 1.28], [4.943, 0.764, 2.709], [9.667, 5.244, 6.122], [6.625, 6.483, 6.859], [3.766, 0.782, 5.941], [1.559, 7.807, 1.172], [10.259, 7.938, 6.664], [8.792, 7.255, 0.921], [2.215, 2.622, 4.539], [3.323, 8.619, 9.43], [6.907, 0.896, 6.715], [2.541, 1.26, 1.441], [6.652, 7.45, 9.515], [3.317, 2.132, 8.794], [10.057, 1.736, 3.537], [9.193, 2.067, 7.386], [4.888, 3.304, 5.344], [9.194, 9.812, 2.078], [6.592, 8.176, 1.892], [7.816, 8.656, 7.068], [1.056, 9.536, 8.378], [1.821, 5.054, 2.009], [1.996, 5.568, 5.042], [10.221, 6.863, 3.726], [7.985, 6.032, 4.311], [5.128, 5.826, 3.232], [5.468, 0.489, 9.52], [9.759, 3.427, 1.224], [2.516, 7.48, 7.112], [4.234, 5.895, 6.247], [7.584, 1.152, 3.202], [3.95, 6.684, 0.525], [6.948, 3.12, 8.219], [1.696, 4.061, 9.818], [3.752, 9.015, 1.824], [7.64, 3.13, 5.561], [1.949, 3.686, 7.142], [3.979, 4.596, 8.858], [1.073, 0.863, 5.967], [9.033, 9.746, 4.645], [7.162, 2.326, 0.645], [9.903, 4.188, 3.83], [8.421, 10.175, 9.586], [3.234, 7.663, 4.375], [5.263, 8.712, 7.307], [2.527, 0.119, 3.75], [6.647, 3.779, 3.143], [6.322, 8.262, 4.773], [6.78, 5.574, 1.157], [0.441, 7.116, 9.026]], "Si": [[3.412, 0.3, 2.384], [7.142, 7.105, 0.738], [9.071, 0.504, 3.404], [5.781, 4.753, 2.193], [2.417, 1.051, 5.081], [2.966, 6.715, 5.651], [9.544, 5.605, 4.527], [3.088, 8.044, 0.651], [6.46, 8.065, 6.375], [2.649, 3.61, 8.582], [7.597, 2.344, 6.958], [1.11, 7.989, 7.81]], "Y": [[8.317, 7.993, 3.441], [6.167, 4.988, 5.145], [0.143, 5.522, 0.49], [0.228, 3.114, 5.761], [3.663, 0.082, 8.112], [10.079, 9.02, 0.175], [4.661, 6.791, 8.486], [8.766, 6.446, 7.707], [1.327, 2.943, 2.384], [9.576, 10.057, 6.772], [5.349, 2.751, 9.701], [6.785, 0.294, 1.171], [5.809, 1.585, 4.676], [8.807, 2.821, 9.627]]}}, "run_times": ["a learned potential's quench at 7 K/ps in LAMMPS, 4 melts to a run, 4 runs (398 atoms): 2,809 to 4,718 s each on 4 vCPUs (AMD EPYC, Intel Xeon).", "a learned potential's quench of 6 small cells in LAMMPS (83 atoms): 257 s on 4 vCPUs (AMD EPYC).", "r²SCAN relaxation, 6 runs (78 to 83 atoms): 19 to 71 s each on 16 vCPUs (AMD EPYC).", "r²SCAN single point, 6 runs (78 to 83 atoms): 5 to 14 s each on 16 vCPUs (AMD EPYC, Intel Xeon).", "HSE06 single point, 6 runs (78 to 83 atoms): 12 to 22 s each on 16 vCPUs (AMD EPYC, Intel Xeon)."]}